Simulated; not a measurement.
{"subject": "Segregation of C to the Σ13 (510)[001] symmetric tilt boundary of Cu (fcc)", "series": ["Guests at the Σ13 (510)[001] symmetric tilt boundary of Cu (fcc), in which the guest changes", "C at the grain boundaries of Cu (fcc), in which the boundary changes", "C at the Σ13 (510)[001] symmetric tilt boundary of fcc metals, in which the host changes"], "method": "Plane-wave PAW r²SCAN, at a cutoff of 450 eV, with no spin–orbit coupling, zero-point energy or entropy. The periodic cell has 204 sites and one guest for every 0.98 nm² of the boundary, 9.1 Å from its images. Its size is fixed, and its second boundary, whose atoms are held, is 12.1 Å away. The learned potential PET-MAD proposed forms at the boundary from 72 starts. r²SCAN relaxed 7 of those forms, mostly the likeliest to be lowest. The perfect crystal, in a cell of 108 sites, was searched likewise. The starts had the guest both on sites and in holes, and an atom that it replaces goes to the perfect crystal. A guest beside a vacancy wasn't tried, and a large one may lie lower there. Relaxations ran to 0.015 eV/Å, looser than the program's default, on 4 k-points with a Gaussian smearing of 0.25 eV. Each energy is a single point on 25 k-points, at a smearing of 0.15 eV, with a search for lower electronic states, extrapolated to no smearing. In those the program solves a few k-points and interpolates to the rest, which isn't its default, and the search's trials take a coarser mesh. The other cells' meshes are about as dense. The other methods are such single points on r²SCAN's lowest structures, scaled to their own volume of Cu: PBEsol (390 eV, lengths × 0.9964) and RPBE (390 eV, lengths × 1.0269). Neighbours are an element's atoms up to 1.25 times as far as its nearest. A segregation energy is a form's energy less that of the guest's lowest form in the perfect crystal, so a negative one means that the boundary binds it. Whether the guest would dissolve or precipitate isn't tested.", "known_errors": "In our tests on 14 cases in metals, twice the area moved the lowest segregation energy by 0.04 eV on average (6% of the mean size, and at most 0.20 eV), and the change in the work of separation by 0.05 eV on average (5% of the mean size, and at most 0.39 eV). Harder searches on other potentials found a form over 0.05 eV lower, in the bulk or at the boundary, in none of 40 random cases, and on the faces in 1 of 40.", "lab_check": "This sort missed its lab check, of segregation energies in metals. Differences between guests' enthalpies in one metal were off by 0.43 eV, or 139% of their measured size. The median of three of our higher-energy boundaries stood for a polycrystal. Ours is the lowest site's energy at 0 K, while a measurement is made hot, and averages over many sites.", "clean_boundary": {"method": "r²SCAN", "crystal": "fcc", "sigma": 13, "disorientation_deg": 22.62, "energy_J_m2": 0.942, "excess_volume_A": 0.22, "work_of_separation_J_m2": 2.78, "roomiest_hole_radius_A": 2.04, "roomiest_hole_radius_in_the_bulk_A": 1.79, "repeat_in_coincidence_cells": 1, "found_by": "A search of 1,031 trials on interatomic potentials, ranked by the learned PET-MAD, varied the grains' slide, the boundary's number of atoms and its repeat, at the crystal's composition. r²SCAN relaxed the lowest candidates, and this is the lowest of those that ended soundly, or the simplest that ties with it. Another form lies within 3% of its energy."}, "in_the_perfect_crystal": [{"form": "interstitial", "r²SCAN": {"nearest_site_of_the_clean_cell_A": 1.79, "guest_to_neighbours_A": {"Cu": [1.9, 1.9, 1.91, 1.91, 1.91, 1.91]}, "guest_Voronoi_volume_A3": 6.9, "largest_move_of_the_host_A": 0.12, "guest_Bader_charge_e": -1.01}}, {"form": "off its site, with one Cu site left empty 1.6 Å away", "r²SCAN": {"site_without_the_guest": {"neighbours": "12 Cu at a mean 2.53 Å", "Voronoi_volume_A3": 11.4}, "guest_off_that_site_A": 1.55, "guest_to_neighbours_A": {"Cu": [1.89, 1.89, 1.89, 1.89, 2.04]}, "guest_Voronoi_volume_A3": 9.7, "largest_move_of_the_host_A": 0.09, "guest_Bader_charge_e": -0.89, "above_the_lowest_eV": 1.0}}], "at_the_boundary": [{"form": "interstitial, on the plane", "such_places_per_nm2": 3.07, "r²SCAN": {"nearest_site_of_the_clean_cell_A": 1.78, "guest_to_neighbours_A": {"Cu": [1.96, 1.96, 1.96, 1.96, 2.0, 2.15, 2.42]}, "guest_Voronoi_volume_A3": 7.8, "largest_move_of_the_host_A": 0.23, "guest_Bader_charge_e": -1.04, "segregation_energy_eV": -1.01}}, {"form": "interstitial, 1.5 Å from the plane", "such_places_per_nm2": 6.14, "r²SCAN": {"nearest_site_of_the_clean_cell_A": 1.49, "guest_to_neighbours_A": {"Cu": [1.94, 1.97, 2.04, 2.05, 2.1, 2.2, 2.2]}, "guest_Voronoi_volume_A3": 8.2, "largest_move_of_the_host_A": 0.45, "guest_Bader_charge_e": -0.99, "segregation_energy_eV": -0.71}}, {"form": "interstitial, on the plane", "such_places_per_nm2": 3.07, "r²SCAN": {"nearest_site_of_the_clean_cell_A": 1.76, "guest_to_neighbours_A": {"Cu": [1.93, 1.93, 1.94, 1.97, 1.98, 1.98]}, "guest_Voronoi_volume_A3": 7.6, "largest_move_of_the_host_A": 0.19, "guest_Bader_charge_e": -1.02, "segregation_energy_eV": -0.65}}, {"form": "interstitial, on the plane", "such_places_per_nm2": 3.07, "r²SCAN": {"nearest_site_of_the_clean_cell_A": 1.97, "guest_to_neighbours_A": {"Cu": [2.05, 2.09, 2.1, 2.11, 2.11, 2.13, 2.13, 2.48, 2.51]}, "guest_Voronoi_volume_A3": 8.1, "largest_move_of_the_host_A": 0.11, "guest_Bader_charge_e": -1.0, "segregation_energy_eV": -0.63}}, {"form": "in place of Cu, on the plane (the tightest site)", "such_places_per_nm2": 3.07, "r²SCAN": {"site_without_the_guest": {"neighbours": "10 Cu at a mean 2.41 Å", "Voronoi_volume_A3": 10.6}, "guest_off_that_site_A": 0.57, "guest_to_neighbours_A": {"Cu": [2.0, 2.0, 2.04, 2.04, 2.05, 2.05]}, "guest_Voronoi_volume_A3": 8.7, "largest_move_of_the_host_A": 0.33, "guest_Bader_charge_e": -0.93, "segregation_energy_eV": -0.32}}, {"form": "in place of Cu, 1.2 Å from the plane", "such_places_per_nm2": 6.14, "r²SCAN": {"site_without_the_guest": {"neighbours": "10 Cu at a mean 2.48 Å", "Voronoi_volume_A3": 11.9}, "guest_off_that_site_A": 0.48, "guest_to_neighbours_A": {"Cu": [2.03, 2.08, 2.08, 2.13, 2.21, 2.23, 2.26, 2.28]}, "guest_Voronoi_volume_A3": 9.1, "largest_move_of_the_host_A": 0.8, "guest_Bader_charge_e": -0.98, "segregation_energy_eV": -0.25}}], "lowest_form": {"segregation_energy_eV": {"r²SCAN": -1.01, "PBEsol": -0.98, "RPBE": -0.75}, "agreement": "The methods agree on the sign. In r²SCAN, PBEsol and RPBE the boundary binds the guest. They span 0.26 eV, or 26% of the largest."}, "cohesion": {"method": "The cell is parted at the weakest cut that was found for the clean boundary (others may be as weak) by 13 Å of vacuum, with a dipole correction, and relaxed. The change in the work of separation is the guest's energy on the faces less that in its lowest form at the boundary (Rice and Wang's measure), so a positive one strengthens it and a negative one embrittles it. This is ideal brittle parting, with no plasticity, and it matters only as far as the guest gathers there. r²SCAN relaxed 4 of the potential's forms on the faces.", "lab_check": "This sort passed its lab check, of the sign of a guest's effect on cohesion in metals. Most of those measurements are loose, and the size of the change is unchecked.", "with_the_guest_in_its_lowest_form_on_or_just_under_either_face": {"form": "added, 0.3 Å beneath the outermost plane of a face", "r²SCAN": {"guest_to_neighbours_A": {"Cu": [1.89, 1.89, 1.89, 1.89, 2.11]}, "largest_move_of_the_host_A": 0.15, "guest_Bader_charge_e": -0.94, "change_in_work_function_eV": 0.12, "segregation_energy_eV": -1.13}, "change_in_work_of_separation_eV_per_guest": {"r²SCAN": -0.12, "PBEsol": -0.12, "RPBE": -0.16}, "at_this_coverage": {"r²SCAN": {"J_m2": -0.02, "percent_of_the_clean_work": -0.7}}, "agreement": "The methods agree on the sign. In r²SCAN, PBEsol and RPBE it lowers the work of separation of the boundary. They span 0.04 eV, or 25% of the largest."}, "with_the_guest_left_where_that_cut_finds_it": {"form": "added, 0.6 Å beneath the outermost plane of a face, though open to the vacuum", "r²SCAN": {"guest_to_neighbours_A": {"Cu": [1.88, 1.89, 1.89, 1.89, 2.1]}, "largest_move_of_the_host_A": 0.16, "guest_Bader_charge_e": -0.94, "change_in_work_function_eV": 0.09, "segregation_energy_eV": -1.08}, "change_in_work_of_separation_eV_per_guest": {"r²SCAN": -0.06, "PBEsol": -0.07, "RPBE": -0.11}, "at_this_coverage": {"r²SCAN": {"J_m2": -0.01, "percent_of_the_clean_work": -0.4}}, "agreement": "The methods agree on the sign. In r²SCAN, PBEsol and RPBE it lowers the work of this parting, which isn't the easiest. They span 0.05 eV, or 45% of the largest."}}, "structure": {"about": "The lowest form at the boundary, relaxed in r²SCAN, in Å, from the guest outwards. The boundary is normal to z.", "cell": [[10.727, 0.0, 0.0], [0.0, 9.116, 0.0], [0.0, 0.0, 24.288]], "atoms": "C 0.00 0.00 0.00; Cu 0.01 1.62 1.11; Cu 0.00 -1.96 -0.12; Cu -1.94 -0.08 -0.23; Cu 1.94 -0.10 -0.25; Cu 0.00 1.55 -1.26; Cu 0.00 -0.56 2.07; Cu 0.00 -0.58 -2.35; Cu 1.81 -2.19 1.82; Cu -1.81 -2.19 1.82; Cu -1.80 1.19 2.68; Cu 1.81 1.20 2.69; Cu -1.82 -2.18 -2.05; Cu 1.82 -2.18 -2.05; Cu 1.81 1.17 -2.86; Cu -1.81 1.17 -2.86; Cu 0.00 3.68 -0.11; Cu 3.57 1.53 1.06; Cu -3.58 1.54 1.06; Cu -1.79 3.36 1.43; Cu 1.80 3.36 1.43; Cu -3.63 -1.92 -0.11; Cu -1.80 3.33 -1.63; Cu 1.80 3.33 -1.63; Cu 3.64 -1.93 -0.11; Cu 1.81 -3.72 -0.11; Cu -1.81 -3.72 -0.11; Cu 3.64 1.53 -1.27; Cu -3.64 1.53 -1.27; Cu -3.58 -0.56 2.14; Cu 3.59 -0.56 2.14; Cu 0.00 -3.88 1.67; Cu 0.00 -3.88 -1.89; Cu 0.00 3.06 3.08; Cu -3.60 -0.57 -2.36; Cu 3.60 -0.57 -2.36; Cu 0.00 0.86 4.34; Cu 0.00 3.02 -3.26; Cu -1.79 -0.87 4.00; Cu 1.79 -0.87 4.00; Cu 0.00 -2.52 3.69; Cu 0.00 0.85 -4.54; Cu 1.79 -0.87 -4.23; Cu -1.79 -0.87 -4.23; Cu 0.00 -2.54 -3.92; Cu -3.58 3.63 -0.10; Cu 3.58 3.63 -0.10; Cu -5.36 -0.05 -0.03; Cu -3.58 -3.89 1.68; Cu 3.59 -3.89 1.68; Cu -3.58 3.03 3.06; Cu 3.58 3.03 3.06; Cu -3.58 -3.91 -1.89; Cu 3.59 -3.90 -1.89; Cu -3.58 0.86 4.35; Cu 3.58 0.86 4.36; Cu -3.58 3.02 -3.28; Cu 3.58 3.02 -3.28; Cu -1.79 2.67 4.74; Cu 1.79 2.67 4.74; Cu 1.79 -4.26 3.40; Cu -1.79 -4.26 3.40; Cu 3.58 -2.54 3.71; Cu -3.58 -2.54 3.71; Cu 3.57 0.86 -4.58; Cu -3.57 0.86 -4.58; Cu 1.79 -4.28 -3.61; Cu -1.79 -4.28 -3.61; Cu 1.78 2.65 -4.94; Cu -1.79 2.65 -4.94; Cu 3.58 -2.55 -3.93; Cu -3.58 -2.55 -3.93; Cu 0.00 -1.17 5.82; Cu -5.36 -2.17 1.81; Cu 5.36 1.17 2.65; Cu -5.36 -2.19 -2.04; Cu 0.00 -1.18 -6.04; Cu 5.36 1.18 -2.91; Cu 1.79 0.56 6.11; Cu -1.79 0.56 6.12; Cu 1.79 -2.90 5.50; Cu -1.79 -2.90 5.50; Cu -5.36 3.33 1.43; Cu -5.36 3.34 -1.64; Cu -5.36 -3.74 -0.11; Cu 1.78 0.55 -6.34; Cu -1.79 0.55 -6.34; Cu 1.78 -2.92 -5.71; Cu -1.79 -2.92 -5.71; Cu -5.36 -0.87 4.01; Cu 0.00 4.47 5.12; Cu 0.00 2.30 6.45; Cu 5.36 -0.88 -4.24; Cu 0.00 4.44 -5.32; Cu 3.57 -1.17 5.83; Cu -3.58 -1.17 5.83; Cu 0.00 2.29 -6.66; Cu 3.57 -1.18 -6.04; Cu -3.58 -1.18 -6.04; Cu -5.36 2.66 4.73; Cu -5.36 -4.27 3.40; Cu 3.58 4.45 5.12; Cu -3.58 4.45 5.12; Cu 3.57 2.29 6.45; Cu -3.58 2.30 6.45; Cu 5.36 -4.28 -3.62; Cu 5.36 2.66 -4.96; Cu 3.57 4.44 -5.33; Cu -3.58 4.44 -5.33; Cu 3.57 2.29 -6.67; Cu -3.58 2.29 -6.67; Cu 0.00 -3.27 7.22; Cu -0.01 0.25 7.92; Cu 1.78 -1.48 7.59; Cu -1.79 -1.48 7.59; Cu 0.00 -3.28 -7.43; Cu -1.79 4.05 6.83; Cu 1.78 4.05 6.83; Cu 1.78 -1.49 -7.81; Cu -1.79 -1.49 -7.81; Cu -0.01 0.25 -8.15; Cu 5.36 0.55 6.12; Cu 5.36 -2.91 5.49; Cu 1.78 4.04 -7.04; Cu -1.79 4.04 -7.04; Cu 5.36 0.55 -6.34; Cu 5.36 -2.92 -5.71; Cu 1.78 1.92 8.23; Cu -1.79 1.92 8.23; Cu 3.57 -3.27 7.22; Cu 3.57 0.25 7.93; Cu -3.58 -3.28 7.22; Cu -3.58 0.25 7.93; Cu 1.78 1.92 -8.45; Cu -1.79 1.92 -8.45; Cu 3.57 -3.28 -7.43; Cu -3.58 -3.28 -7.43; Cu 3.57 0.25 -8.15; Cu -3.58 0.25 -8.15; Cu -0.01 3.65 8.55; Cu 5.36 -1.48 7.60; Cu -0.01 -1.78 9.30; Cu -0.01 3.65 -8.77; Cu 5.36 4.05 6.83; Cu 5.36 -1.49 -7.81; Cu -0.01 -1.79 -9.51; Cu 5.36 4.05 -7.05; Cu 1.78 -3.65 8.89; Cu -1.79 -3.65 8.89; Cu 1.78 -0.05 9.80; Cu -1.80 -0.05 9.80; Cu 3.57 3.65 8.55; Cu -3.58 3.65 8.55; Cu 1.78 -3.65 -9.10; Cu -1.79 -3.65 -9.10; Cu 5.36 1.92 8.23; Cu 3.57 -1.78 9.29; Cu -3.58 -1.78 9.29; Cu 3.57 3.65 -8.77; Cu -3.58 3.65 -8.77; Cu 1.78 -0.05 -10.01; Cu -1.79 -0.05 -10.01; Cu 5.36 1.92 -8.45; Cu -0.01 1.53 10.13; Cu 3.57 -1.79 -9.51; Cu -3.58 -1.79 -9.51; Cu -0.01 1.53 -10.35; Cu 3.57 1.53 10.13; Cu -3.58 1.53 10.13; Cu 1.78 3.26 10.27; Cu -1.80 3.26 10.27; Cu 5.36 -3.65 8.89; Cu 3.57 1.53 -10.35; Cu -3.58 1.53 -10.35; Cu 1.78 3.26 -10.48; Cu -1.80 3.26 -10.48; Cu 5.35 -0.05 9.80; Cu 5.36 -3.65 -9.10; Cu 1.78 -2.15 10.88; Cu -1.80 -2.15 10.88; Cu -0.01 -3.95 10.52; Cu 5.36 -0.05 -10.01; Cu -0.01 -3.95 -10.73; Cu 1.78 -2.15 -11.10; Cu -1.80 -2.15 -11.10; Cu 3.57 -3.95 10.52; Cu -3.58 -3.95 10.52; Cu 3.57 -3.95 -10.73; Cu -3.58 -3.95 -10.73; Cu 5.36 3.26 10.27; Cu -0.01 -0.58 12.04; Cu 5.36 3.26 -10.48; Cu 1.78 1.26 12.04; Cu -1.80 1.26 12.04; Cu 5.36 -2.15 10.88; Cu -0.01 3.10 12.04; Cu 5.36 -2.15 -11.10; Cu 3.57 -0.58 12.04; Cu -3.58 -0.58 12.04; Cu 1.78 -4.26 12.04; Cu -1.80 -4.26 12.04; Cu 3.57 3.10 12.04; Cu -3.58 3.10 12.04; Cu 5.36 1.26 12.04; Cu 5.36 -4.26 12.04"}, "run_times": ["relaxations with the learned potential PET-MAD, which propose the guest's sites, 4 runs (108 to 204 atoms): 87 to 1,127 s each on 16 vCPUs (AMD EPYC, Intel Xeon).", "r²SCAN relaxation, 3 runs (108 to 109 atoms): 95 to 179 s each on 8 vCPUs (AMD EPYC).", "r²SCAN single point, with a search for lower electronic states, in the DFT code (108 atoms): 354 s on 16 vCPUs (AMD EPYC).", "r²SCAN single point, with a search for lower electronic states, in the DFT code, 2 runs (109 to 205 atoms): 40 to 56 s each on one H100.", "r²SCAN single point, with a search for lower electronic states, in the DFT code, 3 runs (108 to 204 atoms): 35 to 78 s each on one H200.", "PBEsol stresses of the perfect crystal, for its lattice, in the DFT code (1 atoms): 4 s on 16 vCPUs (AMD EPYC).", "PBEsol single point, with a search for lower electronic states, in the DFT code, 2 runs (108 to 109 atoms): 428 to 594 s each on 8 vCPUs (AMD EPYC).", "RPBE stresses of the perfect crystal, for its lattice, in the DFT code (1 atoms): 5 s on 16 vCPUs (AMD EPYC).", "RPBE single point, with a search for lower electronic states, in the DFT code, 2 runs (108 to 109 atoms): 426 to 596 s each on 8 vCPUs (AMD EPYC).", "r²SCAN relaxation, 16 runs (204 to 205 atoms): 166 to 792 s each on 16 vCPUs (AMD EPYC, Intel Xeon).", "r²SCAN single point, with a search for lower electronic states, in the DFT code, 7 runs (204 to 205 atoms): 845 to 2,538 s each on 32 vCPUs (Intel Xeon).", "PBEsol single point, with a search for lower electronic states, in the DFT code, 2 runs (204 to 205 atoms): 602 to 2,181 s each on 16 vCPUs (AMD EPYC, Intel Xeon).", "RPBE single point, with a search for lower electronic states, in the DFT code, 2 runs (204 to 205 atoms): 681 to 958 s each on 16 vCPUs (AMD EPYC, Intel Xeon).", "PBEsol single point, with a search for lower electronic states, in the DFT code, 3 runs (204 to 205 atoms): 52 to 60 s each on one H100.", "RPBE single point, with a search for lower electronic states, in the DFT code, 3 runs (204 to 205 atoms): 48 to 51 s each on one H100."]}